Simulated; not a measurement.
{"material": "P2₁3 RhSi(110) on F-43m GaN(110)", "family": "metals on semiconductors and insulators", "design": {"substrate": "GaN F-43m", "film": "RhSi", "fit": 1}, "method": "One abrupt interface between two stoichiometric slabs in vacuum, at 0 K, with the film strained to the substrate. Indices are on the axes of each space group's standard setting. Each crystal was relaxed beforehand in r²SCAN+rVV10 in VASP. The learned potential PET-MAD ranked its faces and endings, and with D3 chose the arrangement, and but for magnetic metals and some other magnets set the film's thinning and inner displacements and each slab's far face, which DFT holds as they are. r²SCAN+rVV10 in our DFT code (PAW, 480 eV, dipole correction) relaxed up to 6 Å on each side of the interface, and the same atoms of each slab alone, for up to three pairs of endings. The values are those of the pair with the highest work of separation less the cost of its two cuts, which is the potential's less what the bare slabs gain in DFT. Band edges are those of the unstrained bulk crystals in HSE06, plus any spin–orbit shift from r²SCAN in VASP, lined up by the atoms' potentials in each slab's middle, and followed to the interface along any field there.", "check_against_measurements": {"summary": "The barriers were compared with published measurements on 249 pairs, whatever face was measured and with a pair's two barriers related by its measured gap, and were 0.45 eV off for electrons and 0.53 for holes (root mean square), with the largest misses on wide gaps. Their differences between two substrates under one metal beat predicting none, though for electrons only narrowly without the gaps of over 5 eV, but those between two metals on one substrate didn't: they were 0.44 eV off against 0.38, though 70% of those measured at 0.2 eV or more had the right sign. The works were compared with those of 62 pairs, mostly from liquid drops on ceramics or glass and then raised by 28% (the median by which the solid metals' calculated surface energies exceed their liquids' measured surface tensions), and were 0.76 J/m² too high on average, most of all on nitrides, SiC and diamond, and their differences were worse than predicting none (1.04 against 0.54 J/m²). The dipole is unchecked. Where two metals' barriers were calculated to differ by 0.65 eV or more, the measured difference was typically a third of that, so a ranking of metals is the calculation's, and may not hold in real contacts. The 25 electron barriers that were calculated at 0.6 eV or less, with 1.5 eV or more for holes, were 0.5 eV too low on average. About a fifth of the library was added after this comparison: most of its magnets, ordered alloys and semimetals, every crystal of over 24 atoms, and those with Pr, Nd or a noble gas. Eleven electron barriers with those metals, seven of them Cr's, were then 0.77 eV off, or 0.43 without Cr on BN, which was 2.2 eV too low. Three more were stopped unfinished.", "properties": {"electron barrier": {"bar": "missed, with an error in a change of substrate of 0.63 eV, against a bar of 0.40 and 1.31 for predicting no change", "least_change_taken_as_resolved": "0.65 eV"}, "hole barrier": {"bar": "missed, with an error in a change of substrate of 0.80 eV, against a bar of 0.40 and 1.71 for predicting no change", "least_change_taken_as_resolved": "0.8 eV"}}, "failed": {"a barrier's change between two metals on one substrate": "an error of 0.44 eV, against a bar of 0.40 and 0.38 for predicting no change", "work of separation": "an error in a change of 1.04 J/m², against a bar of 0.45 and 0.54 for predicting no change"}}, "known_limit": "Against measurements of liquid metals on crystals with a gap, this method's works of separation did worse than predicting no change. They are those of ideal, clean faces, and can be many times the measured ones, above all on diamond, SiC and nitrides. Our DFT code often warns that a k-mesh, which is shifted off Γ, lacks the crystal's symmetry. For 107 bulk crystals with that warning, the HSE06 gaps were within 0.1 eV of VASP's. Its effect on the slabs is untested.", "warnings": ["Nothing tests how far the two crystals would react in time, or whether this interface could be grown. Other faces, endings or oxygen contents can give very different values."], "substrate": {"formula": "GaN", "space_group": "F-43m", "lattice_lengths_A": [4.497, 4.497, 4.497], "face": "(110)", "cells_in_the_ending": 1, "outer_planes_before_relaxing": "GaN, GaN at 1.6 Å", "on_the_relaxed_bare_face": "each element's outermost atom lies at a depth of 0.0 Å for N and 0.2 Å for Ga", "hse06_gap_eV": 3.0, "r2scan_rvv10_gap_without_spin_orbit_coupling_eV": 2.14, "spin_orbit_coupling_included": true, "bare_ionisation_energy_eV": 6.66, "bare_electron_affinity_eV": 3.66}, "film": {"formula": "RhSi", "space_group": "P2_13", "lattice_lengths_A": [4.678, 4.678, 4.678], "face": "(110)", "cells_in_the_ending": 1, "outer_planes_before_relaxing": "Si, RhSi at 0.6 Å, Rh at 1.2 Å, Rh at 1.6 Å", "on_the_relaxed_bare_face": "each element's outermost atom lies at a depth of 0.0 Å for Si and 0.6 Å for Rh", "note": "The lattice lengths are the unstrained crystal's, and the bare levels the strained film's.", "bare_work_function_eV": 5.03}, "fit": "1 cell of RhSi(110) on 2 of GaN(110), with [001] along [001], in 28.6 Å² and 80 atoms; the film is strained by −3.9% and −3.9% in the plane and +4.1% along its normal", "values": {"electron_barrier_eV": 0.8, "hole_barrier_eV": 2.21, "work_of_separation_J_per_m2": 2.71, "shortest_distance_across_A": 1.74, "interface_dipole_eV": 0.57}, "standard_errors": {}, "definitions": {"electron_barrier_eV": "The substrate's conduction edge less the Fermi level.", "hole_barrier_eV": "The Fermi level less the substrate's valence edge.", "work_of_separation_J_per_m2": "The energy to part the interface into two relaxed slabs, with the film still strained.", "shortest_distance_across_A": "The shortest distance between an atom of the substrate and one of the film.", "interface_dipole_eV": "How far joining raises the film's levels against the substrate's, from where a common vacuum level puts them."}, "search": ["the learned potential PET-MAD, with D3's dispersion, relaxed 32 placings, and has a work of separation of 2.91 J/m² for this one", "GaN ends, before relaxing and in one cell of its face, in GaN, GaN at 1.6 Å", "RhSi ends, before relaxing and in one cell of its face, in Si, RhSi at 0.6 Å, Rh at 1.2 Å, Rh at 1.6 Å", "RhSi is chiral, and the search may have laid it in either hand"], "other_endings": [], "bonding": "shortest distance across 1.74 Å (Si–N, the film's atom first); contacts within 1.17 times their covalent radii and 0.7 Å of both atoms' shortest: Si–N 7.0 per nm² at 1.74–1.83 Å, Rh–Ga 7.0 per nm² at 2.43–2.67 Å", "structure": {"cell_A": [[0.0, 4.497, 0.0], [-6.359, 0.0, 0.0], [0.0, 0.0, 46.08]], "symbols": "Ga N Ga N Ga N Ga N Ga N Ga N Ga N Ga N Ga N Ga N Ga N Ga N Ga N Ga N Ga N Ga N Ga N Ga N Ga N Ga N Ga N Ga N Ga N Ga N Si Rh Si Rh Rh Rh Si Si Si Rh Si Rh Rh Rh Si Si Si Rh Si Rh Rh Rh Si Si Si Rh Si Rh Rh Rh Si Si", "substrate_atoms": 48, "positions_from_the_learned_potential_A": [[-1.59, 2.47, 7.3], [-6.36, 3.36, 7.07], [-3.18, 0.02, 8.63], [-1.59, 1.12, 8.67], [-1.59, 2.26, 10.28], [-3.18, 3.38, 10.25], [-3.18, 0.0, 11.84], [-1.59, 1.12, 11.84], [-1.59, 2.25, 13.43], [-3.18, 3.37, 13.43], [-0.0, 0.0, 15.02], [-1.59, 1.12, 15.02], [-1.59, 2.25, 16.61], [-0.0, 3.37, 16.61], [-3.18, 0.0, 18.2], [-1.59, 1.12, 18.2], [-1.59, 2.25, 19.77], [-3.18, 3.37, 19.78], [-3.19, 0.01, 21.34], [-1.59, 1.11, 21.36], [-1.58, 2.26, 22.9], [-3.17, 3.34, 22.9], [-3.1, 4.36, 24.51], [-1.6, 1.22, 24.52], [-4.77, 2.47, 7.3], [-3.18, 3.36, 7.07], [-6.36, 0.02, 8.63], [-4.77, 1.12, 8.67], [-4.77, 2.26, 10.28], [-6.36, 3.38, 10.25], [0.0, 0.0, 11.84], [-4.77, 1.12, 11.84], [-4.77, 2.25, 13.43], [0.0, 3.37, 13.43], [-3.18, 0.0, 15.02], [-4.77, 1.12, 15.02], [-4.77, 2.25, 16.61], [-3.18, 3.37, 16.61], [0.0, 0.0, 18.2], [-4.77, 1.12, 18.2], [-4.77, 2.25, 19.78], [-0.0, 3.37, 19.81], [-6.35, 0.0, 21.38], [-4.78, 1.13, 21.38], [-4.78, 2.25, 22.96], [-0.01, 3.38, 23.01], [-0.09, 4.44, 24.66], [-4.78, 0.99, 24.44], [-5.92, 3.39, 39.01], [-0.15, 1.13, 38.46], [-2.11, 4.31, 38.48], [-2.61, 2.11, 37.77], [-4.27, 4.32, 37.54], [-0.42, 3.43, 36.71], [-4.81, 2.03, 36.94], [-1.08, 1.2, 36.16], [-2.71, 3.44, 35.75], [-3.33, 1.17, 35.1], [-5.28, 4.29, 35.11], [-5.87, 2.06, 34.4], [-1.13, 4.3, 34.04], [-3.68, 3.42, 33.39], [-1.7, 2.02, 33.37], [-4.29, 1.18, 32.77], [-5.88, 3.42, 32.31], [-0.14, 1.17, 31.69], [-2.11, 4.28, 31.72], [-2.68, 2.06, 31.04], [-4.29, 4.31, 30.69], [-0.48, 3.43, 29.99], [-4.88, 2.04, 29.96], [-1.1, 1.18, 29.31], [-2.67, 3.44, 28.92], [-3.35, 1.17, 28.36], [-5.35, 4.3, 28.2], [-5.94, 2.1, 27.61], [-1.12, 4.35, 27.17], [-3.58, 3.4, 26.69], [-1.64, 2.0, 26.15], [-4.43, 1.36, 26.09]], "relaxed_positions_A": [[-1.59, 2.47, 7.3], [-6.36, 3.36, 7.07], [-3.18, 0.02, 8.63], [-1.59, 1.12, 8.67], [-1.59, 2.26, 10.28], [-3.18, 3.38, 10.25], [-3.18, 0.0, 11.84], [-1.59, 1.12, 11.84], [-1.59, 2.25, 13.43], [-3.18, 3.37, 13.43], [0.0, 0.0, 15.02], [-1.59, 1.12, 15.02], [-1.59, 2.25, 16.61], [0.0, 3.37, 16.61], [-3.18, 0.0, 18.2], [-1.59, 1.12, 18.2], [-1.6, 2.25, 19.78], [-3.19, 3.37, 19.78], [-3.21, 0.02, 21.35], [-1.6, 1.11, 21.35], [-1.61, 2.25, 22.91], [-3.2, 3.34, 22.88], [-3.13, 4.33, 24.5], [-1.63, 1.2, 24.5], [-4.77, 2.47, 7.3], [-3.18, 3.36, 7.07], [-6.36, 0.02, 8.63], [-4.77, 1.12, 8.67], [-4.77, 2.26, 10.28], [-6.36, 3.38, 10.25], [0.0, 0.0, 11.84], [-4.77, 1.12, 11.84], [-4.77, 2.25, 13.43], [0.0, 3.37, 13.43], [-3.18, 0.0, 15.02], [-4.77, 1.12, 15.02], [-4.77, 2.25, 16.61], [-3.18, 3.37, 16.61], [0.0, 0.0, 18.2], [-4.77, 1.12, 18.2], [-4.78, 2.25, 19.79], [-0.01, 3.38, 19.8], [-6.37, 0.0, 21.4], [-4.8, 1.14, 21.38], [-4.81, 2.26, 22.98], [-0.04, 3.38, 23.02], [-0.11, 4.45, 24.69], [-4.81, 1.0, 24.45], [-5.85, 3.37, 39.09], [-0.08, 1.12, 38.54], [-2.04, 4.3, 38.56], [-2.54, 2.1, 37.85], [-4.2, 4.31, 37.62], [-0.35, 3.42, 36.78], [-4.74, 2.02, 37.01], [-1.01, 1.18, 36.24], [-2.64, 3.43, 35.83], [-3.26, 1.16, 35.18], [-5.21, 4.28, 35.19], [-5.8, 2.04, 34.47], [-1.06, 4.29, 34.11], [-3.61, 3.41, 33.47], [-1.63, 2.01, 33.44], [-4.22, 1.17, 32.84], [-5.81, 3.41, 32.39], [-0.07, 1.16, 31.76], [-2.04, 4.26, 31.79], [-2.61, 2.04, 31.12], [-4.22, 4.31, 30.72], [-0.41, 3.4, 30.02], [-4.79, 2.03, 30.01], [-1.05, 1.16, 29.36], [-2.61, 3.42, 28.97], [-3.28, 1.14, 28.35], [-5.27, 4.28, 28.28], [-5.86, 2.09, 27.63], [-1.02, 4.33, 27.2], [-3.51, 3.38, 26.7], [-1.62, 1.93, 26.18], [-4.38, 1.3, 26.11]], "largest_force_eV_per_A": 0.055}, "run_times": ["structure search with the learned potential PET-MAD and D3 (80 atoms): 183 s on 16 vCPUs (Intel Xeon).", "r²SCAN+rVV10 potentials and edges of a bulk crystal in our DFT code (2 atoms): 6 s on 16 vCPUs (AMD EPYC).", "HSE06 band edges of a bulk crystal in our DFT code (2 atoms): 4 s on 16 vCPUs (AMD EPYC).", "r²SCAN+rVV10 relaxation of a slab in our DFT code, 3 runs (32 to 80 atoms): 55 to 254 s each on 16 vCPUs (Intel Xeon).", "r²SCAN+rVV10 single point of a slab in our DFT code, 3 runs (32 to 80 atoms): 34 to 172 s each on 16 vCPUs (AMD EPYC, Intel Xeon)."]}